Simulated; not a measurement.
{"formula": "Ba2Sr3Sb4", "space_group": "P2_1/c", "property": "surface energy and band edges", "of": {"face": "(0 0 1)", "terminations": ["Sr, with Ba at 0.39 Å beneath it as cut", "Ba, with Sb at 0.56 Å beneath it as cut"]}, "method": {"name": "r²SCAN+rVV10 on a slab", "program": "dft"}, "notes": ["The slab's two sides differ, so its energy and stress are their means, and any pair of numbers is in the order of the terminations.", "The slab is bare and stoichiometric. A learned potential (PET-OMat) chose its cut and starting positions, from which r²SCAN+rVV10 relaxed it, with its middle held.", "The values leave out spin–orbit coupling.", "The remaining notes are on the crystal's structure and ground state.", "Without spin–orbit coupling, a narrow gap in r²SCAN+rVV10 of a compound of Sb, Te, Hg or Tl can be too wide as well as too narrow."], "caution": "Some of these results are doubtful; see the notes after them.", "values": {"mean_surface_energy_J_per_m2": null, "ionisation_energy_eV": null, "electron_affinity_eV": null}, "structure": {"cell": {"a": 9.361, "b": 8.828, "c": 8.778, "beta": 113.43}, "sites": [["Ba", "4e", 0.311, 0.182, 0.4521], ["Sr", "2a", 0, 0, 0], ["Sr", "4e", 0.2797, 0.6534, 0.2858], ["Sb", "4e", 0.0021, 0.1171, 0.6171], ["Sb", "4e", 0.3999, 0.5369, 0.6772]], "relaxed_in": "r²SCAN+rVV10", "starting_structure": "a guess, made by putting other elements into another crystal's structure, and relaxing or resizing it with learned potentials", "slab": {"atoms": 54, "thickness_A": 24.2, "surface_cell": {"a": 8.83, "b": 9.36, "gamma": 90.0}}}, "ground_state": {"method": "r²SCAN+rVV10", "program": "dft", "energy_above_hull_meV_per_atom": 0, "magnetic_order": "none"}, "notes_on_the_results": {"notes": ["More than 3.5 Å below the face, neighbouring atoms move 0.6 Å against each other as the slab relaxes, so it may no longer be a piece of this crystal. So its figures are unreliable, and none is given as a value.", "The cut breaks 8.5 Sr–Sb (3.33 to 3.53 Å), 7.3 Ba–Sb (3.54 to 3.76 Å) and 1.2 Sb–Sb (2.90 Å) bonds per nm², besides 4.8 Ba–Sr (3.88 to 4.20 Å) and 1.2 Sr–Sr (4.02 Å) contacts, for the two new faces together."], "on_the_method": {"known_error": "None applies, since it gives no value."}}, "run_times": {"this_property": ["The learned potential PET-OMat, first guess at the structure, which DFT may not use (18 atoms): 8 s on 4 vCPUs (Intel Xeon).", "The learned potential PET-OMat, screening and relaxations of candidate slabs, 3 runs (at most 128 atoms): from 38 s (1 face) to 3.8 min (15 faces) on 16 vCPUs, summing to 6.7 min.", "r²SCAN+rVV10 relaxation in a fixed cell, 9 runs (cell with vacuum): from 45 s (36 atoms, 9 k-points, 4 steps) to 5.9 min (54 atoms, 20 k-points, 7 steps) on 16 vCPUs (Intel Xeon), summing to 26 min.", "r²SCAN+rVV10 single point, 16 runs: from 12 s (36 atoms, 4 k-points, cell with vacuum) to 6.4 min (54 atoms, 42 k-points, cell with vacuum) on 16 vCPUs, summing to 33 min.", "r²SCAN+rVV10 single point with band energies, 5 runs: from 11 s (18 atoms, 3×3×3 k-mesh, bands at 1 k-point) to 5.9 min (54 atoms, 12 k-points, bands at 17 k-points, cell with vacuum) on 16 vCPUs, summing to 12 min.", "HSE06 single point with band energies (18 atoms, 3×3×3 k-mesh, bands at 8 k-points): 57 s on 32 vCPUs (Intel Xeon).", "HSE06 single point, 2 runs (36 atoms, 4 k-points, cell with vacuum): 1.8 to 2.1 min each on 16 vCPUs (Intel Xeon).", "Together these used 22 vCPU-hours.", "These runs were for 4 cuts of its faces together."]}}